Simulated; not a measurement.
{"series": "180° walls in monolayers of SnS's type, with X and S above, X and Te below", "what_changes": "the element X", "about": "These values are gathered from the members' own records, and the series may have further members that aren't given here. A pair of members is compared in the methods that have both. The methods disagree on it if two put it in opposite orders, each by more than any stated margin, and it's otherwise too close to tell if one is within that margin. Signs are counted likewise. A percentage is null where the mean size is within the margin. Agreement between methods doesn't show that they're right.", "quantities": [{"quantity": "the lower wall's energy in the wider stripes, in meV/Å", "methods_and_checks": ["Plane-wave PAW DFT in VASP, for free-standing layers with static nuclei, each in its method's own structure. Each layer's type of structure is assumed, and it may never have been made in that form. These walls weren't checked against measurements."], "members": [{"member": "Ge₂STe (Ge and S above, Ge and Te below)", "note": "Its own record lists a doubt.", "r²SCAN+rVV10": 122.36, "PBEsol": 56.35, "LDA": 56.77}, {"member": "Pb₂STe (Pb and S above, Pb and Te below)", "r²SCAN+rVV10": 19.8, "PBEsol": 15.22, "LDA": 13.68}, {"member": "Sn₂STe (Sn and S above, Sn and Te below)", "r²SCAN+rVV10": 53.8, "PBEsol": 27.87, "LDA": 27.87}], "agreement": {"margin": 0.1, "all methods": {"on_each_member's_sign": {"agree": 3, "disagree": 0}, "on_each_pair's_order": {"agree": 3, "disagree": 0}}, "PBEsol against r²SCAN+rVV10": {"on_each_member's_sign": {"agree": 3, "disagree": 0}, "on_each_pair's_order": {"agree": 3, "disagree": 0}, "mean_difference": -32.2, "mean_absolute_difference_as_percent_of_the_mean_size": 49.3, "mean_absolute_difference_in_changes_between_members_as_percent_of_their_mean_size": 59.9}, "LDA against r²SCAN+rVV10": {"on_each_member's_sign": {"agree": 3, "disagree": 0}, "on_each_pair's_order": {"agree": 3, "disagree": 0}, "mean_difference": -32.5, "mean_absolute_difference_as_percent_of_the_mean_size": 49.8, "mean_absolute_difference_in_changes_between_members_as_percent_of_their_mean_size": 58.0}}}]}